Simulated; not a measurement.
{"reaction": "Cu(hfac)(cod) + CH3 → Cu(cyclo[CH2CH2CHCHCH2CHCHCH])(hfac) + CH4", "what": "Abstraction in the gas: CH3 takes H from C.", "abbreviations": {"cod": "1,5-cyclooctadiene, C8H12", "hfac": "hexafluoroacetylacetonate, C5HO2F6"}, "about": "One reaction of two uncharged molecules in the gas. The first is a precursor for atomic layer or chemical vapour deposition, a fragment of one or the product of its earlier exchanges, and the other a co-reactant, etchant, by-product or radical that it may meet. Such reactions run where doses overlap, and are only analogues of those on a surface. The reaction was listed by rule, so the same pair may react faster in another way, and its molecules may never have been made. Each is taken as a monomer, though some, such as BH3 and many of Al's, dimerise. Formulas show which atoms are joined, and no multiple bonds.", "method": {"program": "PySCF 2.15.1, in Gaussian basis sets with density fitting. Elements beyond Kr have scalar-relativistic core potentials, and lighter ones no relativity.", "search": "The learned potential OrbMol-v2 searched each molecule's shapes, conformers and spins. It sought the path from random guesses with the bonds half made, and by drawing the free molecules together, and followed each saddle down on both sides. Isomers of one complex are taken to interconvert freely.", "structures": "The lowest few forms of each molecule and the lowest path's saddles were relaxed in ωB97X-D3(BJ), in def2-TZVP with def2-SVP on C and H. So were that path's intermediates, and the reactants' complex and the deepest one where the potential binds them by over 34 kJ/mol, in one whole spin. That functional also gave the harmonic vibrations (by finite differences), the dipoles, the Mayer bond orders and the Hirshfeld charges, whose free atoms are spherical, spin-restricted Hartree–Fock ones.", "energies": "Single points on those structures in def2-TZVPD, with no counterpoise correction. ωB97M-V is the main method, and each molecule has the spin that is lowest in it. Open shells are unrestricted, and so is a singlet saddle, pair's complex or molecule with a partly filled d shell, where ωB97X-D3(BJ) finds that lower. Those states were tested for stability only in that functional, from which the others start. The d⁰ molecules of Cr, Ru and Os were tested too, unless a doubt says otherwise, but are taken as open shells only where all four functionals prefer that by 8 kJ/mol or more, since exact exchange favours it. Other singlet molecules are restricted and untested. r²SCAN has no exact exchange, and usually puts barriers too low. Spin–orbit coupling is left out, but for the levels of free O, OH and halogen atoms, which are from separate first-order PBE0 runs in our DFT code.", "thermal_terms": "Ideal gases at 1 bar, of rigid rotors with unscaled harmonic vibrations, each in one conformer. The entropy of modes under about 100 cm⁻¹ is damped by Grimme's formula. All the methods share these terms.", "rates": "Transition-state theory from the free reactants over each saddle, with Eckart's tunnelling. That is in series with their meeting, as hard spheres 5 Å across, and with the products' parting, by detailed balance with such a meeting (or for a single product, with its falling apart at kT/h). They're forward rates, in the limit of high pressure, with any complex in a steady state. An error of 10 kJ/mol changes one eightfold at 300 °C. The shared entropies' error can be tenfold too, and isn't in the spread."}, "known_errors": ["Against measurements on small molecules, ωB97M-V missed three of our five marks. Its reaction enthalpies are off by 7 kJ/mol on average (8%) in 27 cases with no transition metal, which passed, and by 20 (24%) in 14 with one, which missed. Its 16 rates of abstraction are off threefold on average, which passed. Its 12 other rates are off twentyfold, and their changes between like cases by 106%, which missed. The worst are its only two of transition metals: Ti(NMe2)4 with NH3 is ten million times too slow, for no known reason, and Fe(CO)4 with H2, which changes spin, 20,000 times too fast. Its 20 activation energies are off by 7 kJ/mol (42%), which missed. In that order CCSD(T), which lacks that Ti case, is off by 6%, 16%, elevenfold, eightfold and 21%. Four more cases have no calculated rate. Nearly all the rates are of silanes and germanes, and none is of Mo, W, Ru, Rh or Ir, nor of an exchange between centres, a silylation, an addition to an oxo or a transfer of O.", "In 47 random cases with a rate, most of them small, a separate search from other random starts gave one over ten times higher in 1 (2%), by 300,000 times, and over ten times lower in 2.", "DFT refines only the potential's lowest saddle for a stage, unless that fails. "], "molecules": {"Cu(hfac)(cod)": {"spin": "singlet", "reacting_bonds": ["C–H 1.10 Å, order 0.95"], "charges_e": ["Cu +0.42", "C -0.07"], "dipole_D": 5.46, "symmetry_number": 1}, "CH3": {"spin": "doublet", "dipole_D": 0.0, "symmetry_number": 6}, "Cu(cyclo[CH2CH2CHCHCH2CHCHCH])(hfac)": {"spin": "doublet", "charges_e": ["Cu +0.44"], "dipole_D": 5.14, "symmetry_number": 1}, "CH4": {"spin": "singlet", "reacting_bonds": ["C–H 1.10 Å, order 1.00"], "dipole_D": 0.0, "symmetry_number": 12}}, "reaction_enthalpy_at_298_K_kJ_mol": {"ωB97M-V": -77.1, "PW6B95-D3(BJ)": -89.6, "PBE0-D3(BJ)": -81.9, "r²SCAN-D4": -82.3, "range": "12.5 kJ/mol, 15% of their mean size", "signs": "agree"}, "of_which_zero_point_kJ_mol": 3.4, "reaction_entropy_at_298_K_J_mol_K": -0.2, "ωB97M-V_reaction_free_energy_at_1_bar_kJ_mol": {"100 °C": -76.9, "200 °C": -76.6, "300 °C": -76.3, "400 °C": -75.8}, "paths": [{"whole_spin": "doublet", "tries": 208, "path": "The lowest found. A lower one may exist.", "stages": [{"saddle_between": "the reactants' complex and the products' complex, by descents on the potential, whose saddle is like this one", "imaginary_mode_cm-1": "1515i", "enthalpy_over_the_free_reactants_at_298_K_kJ_mol": {"ωB97M-V": 32.5, "PW6B95-D3(BJ)": 19.9, "PBE0-D3(BJ)": 14.6, "r²SCAN-D4": 11.4, "range": "21.1 kJ/mol, 108% of their mean size", "signs": "agree"}, "of_which_zero_point_kJ_mol": -3.9, "entropy_at_298_K_J_mol_K": -126.6, "parting": ["C–H 1.27 Å, order 0.58"], "forming": ["C–H 1.45 Å, order 0.47"], "charge_on_the_first_reactants_atoms_e": 0.0, "spin_on_them": 0.43, "structure_Å": "Cu 0.00 0.00 0.00; C 1.33 -0.70 2.03; H 1.65 0.29 2.38; C 2.07 -1.26 1.06; H 2.91 -0.68 0.66; C 1.86 -2.63 0.45; H 1.51 -3.33 1.22; H 2.84 -3.02 0.11; C 0.91 -2.64 -0.75; H 1.43 -2.37 -1.69; H 0.63 -3.86 -0.93; C -0.38 -1.91 -0.65; H -0.87 -1.71 -1.61; C -1.13 -1.67 0.49; H -2.15 -1.29 0.34; C -0.80 -2.17 1.89; H -0.37 -3.18 1.82; H -1.75 -2.29 2.44; C 0.10 -1.25 2.72; H 0.41 -1.77 3.65; H -0.49 -0.38 3.05; O -0.58 1.62 1.03; C -0.11 2.76 0.78; C 0.79 3.15 -0.22; H 1.08 4.20 -0.28; C 1.32 2.26 -1.17; O 1.12 1.03 -1.29; C 2.29 2.82 -2.24; F 2.50 4.14 -2.13; F 1.80 2.59 -3.47; F 3.48 2.21 -2.15; C -0.62 3.84 1.76; F -0.13 5.07 1.51; F -1.96 3.91 1.72; F -0.27 3.52 3.02; C 0.33 -5.28 -1.00; H -0.39 -5.42 -0.18; H -0.09 -5.41 -2.00; H 1.30 -5.77 -0.84"}], "lowest_complexes_found": [{"what": "the reactants' complex", "enthalpy_over_the_free_reactants_at_298_K_kJ_mol": {"ωB97M-V": -27.3, "PW6B95-D3(BJ)": -31.0, "PBE0-D3(BJ)": -21.5, "r²SCAN-D4": -10.6, "range": "20.4 kJ/mol, 90% of their mean size", "signs": "agree"}, "entropy_at_298_K_J_mol_K": -143.3, "parting": ["C–H 1.10 Å, order 0.94"], "forming": ["C–H 3.07 Å, order 0.00"], "other_bonds_between_the_two": ["Cu–C 1.96 Å, order 0.99"], "charge_on_the_first_reactants_atoms_e": 0.21, "spin_on_them": 0.69}]}], "rates": {"°C": [100, 200, 300, 400], "log10_rate_constant_cm3_per_molecule_and_s": {"ωB97M-V": [-17.0, -16.2, -15.7, -15.2], "PW6B95-D3(BJ)": [-15.3, -14.9, -14.5, -14.3], "PBE0-D3(BJ)": [-14.6, -14.3, -14.1, -13.9], "r²SCAN-D4": [-14.2, -14.0, -13.8, -13.6], "range": [2.8, 2.2, 1.9, 1.6]}, "ωB97M-V_log10_chance_per_collision": [-7.8, -7.0, -6.5, -6.1], "ωB97M-V_limited_at_300_°C_by": "a saddle", "ωB97M-V_tunnelling_factor_at_the_highest_saddle": [4.9, 2.6, 1.9, 1.6]}, "run_times": ["search over shapes, conformers and spins, with the learned potential OrbMol-v2, 2 runs (34 to 35 atoms): 146 to 229 s each on 16 vCPUs (AMD EPYC).", "ωB97X-D3(BJ) relaxations and vibrations, and single points in four functionals, in PySCF, 2 runs (34 to 35 atoms): 11,133 to 33,478 s each on 32 vCPUs (AMD EPYC, Intel Xeon).", "search over shapes, conformers and spins, with the learned potential OrbMol-v2, 2 runs (4 to 5 atoms): 9 to 13 s each on 4 vCPUs (AMD EPYC, Intel Xeon).", "ωB97X-D3(BJ) relaxations and vibrations, and single points in four functionals, in PySCF, 2 runs (4 to 5 atoms): 15 to 17 s each on 4 vCPUs (AMD EPYC).", "search for a reaction's path, with the learned potential OrbMol-v2, 2 runs (39 atoms): 1,224 to 2,442 s each on 16 vCPUs (AMD EPYC, Intel Xeon).", "ωB97X-D3(BJ) saddle search and vibrations, and single points in four functionals, in PySCF (39 atoms): 28,696 s on 32 vCPUs (Intel Xeon).", "ωB97X-D3(BJ) relaxation of a complex, its vibrations, and single points in four functionals, in PySCF (39 atoms): 44,149 s on 32 vCPUs (Intel Xeon)."]}